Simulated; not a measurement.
{"series": "Pairs of Ge on a site of Si with a defect on a site of Si in β-Si3N4, at the charge -1", "what_changes": "the partner", "about": "These values are gathered from the members' own records, and the series may have further members that aren't given here. A pair of members is compared in the methods that have both. The methods disagree on it if two put it in opposite orders, each by more than any stated margin, and it's otherwise too close to tell if one is within that margin. Signs are counted likewise. A percentage is null where the mean size is within the margin. Agreement between methods doesn't show that they're right.", "quantities": [{"quantity": "the relaxation volume with the Fermi level tied to the valence band's edge, in Å³", "methods_and_checks": ["Plane-wave PAW DFT, from supercells' stresses, with each method on its own lattice. Against measurements, and as a share of their mean size, HSE06 missed the volumes of 12 dopants in Si, Ge, GaAs and diamond by 20% on average, the pressure shifts of 16 levels in Si, Ge, GaAs and InP by 19%, and the traceless dipoles of 6 defects in Si and diamond by 26%, with every clear sign right. Most of those levels' shifts are largely the band's own. No other host was checked, and so no oxide or nitride."], "members": [{"member": "B on a site of Si", "HSE06": -3.1, "DD-r²SCAN": -2.9, "r²SCAN": -2.9}, {"member": "C on a site of Si", "HSE06": 0.0, "DD-r²SCAN": 0.0, "r²SCAN": 0.3}, {"member": "P on a site of Si", "HSE06": 6.0, "DD-r²SCAN": 5.7, "r²SCAN": 6.2}, {"member": "a vacancy of Si", "HSE06": 2.3, "DD-r²SCAN": 2.2, "r²SCAN": 2.4}], "agreement": {"margin": 0.7, "all methods": {"on_each_member's_sign": {"agree": 3, "disagree": 0, "too_close_to_tell": 1}, "on_each_pair's_order": {"agree": 6, "disagree": 0}}, "DD-r²SCAN against HSE06": {"on_each_member's_sign": {"agree": 3, "disagree": 0, "too_close_to_tell": 1}, "on_each_pair's_order": {"agree": 6, "disagree": 0}, "mean_difference": -0.05, "mean_absolute_difference_as_percent_of_the_mean_size": 5.3, "mean_absolute_difference_in_changes_between_members_as_percent_of_their_mean_size": 5.4}, "r²SCAN against HSE06": {"on_each_member's_sign": {"agree": 3, "disagree": 0, "too_close_to_tell": 1}, "on_each_pair's_order": {"agree": 6, "disagree": 0}, "mean_difference": 0.2, "mean_absolute_difference_as_percent_of_the_mean_size": 7.0, "mean_absolute_difference_in_changes_between_members_as_percent_of_their_mean_size": 2.0}}}]}